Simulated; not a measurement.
{"material": "P4₂/mnm TaO₂(101) on Cmc2₁ BaZnF₄(110)", "family": "metals on semiconductors and insulators", "design": {"substrate": "BaZnF4", "film": "TaO2", "fit": 1}, "method": "One abrupt interface between two stoichiometric slabs in vacuum, at 0 K, with the film strained to the substrate. Indices are on the axes of each space group's standard setting. Each crystal was relaxed beforehand in r²SCAN+rVV10 in VASP. The learned potential PET-MAD ranked its faces and endings, and with D3 chose the arrangement, and but for magnetic metals and some other magnets set the film's thinning and inner displacements and each slab's far face, which DFT holds as they are. r²SCAN+rVV10 in our DFT code (PAW, 480 eV, dipole correction) relaxed up to 6 Å on each side of the interface, and the same atoms of each slab alone, for up to three pairs of endings. The values are those of the pair with the highest work of separation less the cost of its two cuts, which is the potential's less what the bare slabs gain in DFT. Band edges are those of the unstrained bulk crystals in HSE06, plus any spin–orbit shift from r²SCAN in VASP, lined up by the atoms' potentials in each slab's middle, and followed to the interface along any field there.", "check_against_measurements": {"summary": "The barriers were compared with published measurements on 249 pairs, whatever face was measured and with a pair's two barriers related by its measured gap, and were 0.45 eV off for electrons and 0.53 for holes (root mean square), with the largest misses on wide gaps. Their differences between two substrates under one metal beat predicting none, though for electrons only narrowly without the gaps of over 5 eV, but those between two metals on one substrate didn't: they were 0.44 eV off against 0.38, though 70% of those measured at 0.2 eV or more had the right sign. The works were compared with those of 62 pairs, mostly from liquid drops on ceramics or glass and then raised by 28% (the median by which the solid metals' calculated surface energies exceed their liquids' measured surface tensions), and were 0.76 J/m² too high on average, most of all on nitrides, SiC and diamond, and their differences were worse than predicting none (1.04 against 0.54 J/m²). The dipole is unchecked. Where two metals' barriers were calculated to differ by 0.65 eV or more, the measured difference was typically a third of that, so a ranking of metals is the calculation's, and may not hold in real contacts. The 25 electron barriers that were calculated at 0.6 eV or less, with 1.5 eV or more for holes, were 0.5 eV too low on average. About a fifth of the library was added after this comparison: most of its magnets, ordered alloys and semimetals, every crystal of over 24 atoms, and those with Pr, Nd or a noble gas. Eleven electron barriers with those metals, seven of them Cr's, were then 0.77 eV off, or 0.43 without Cr on BN, which was 2.2 eV too low. Three more were stopped unfinished.", "properties": {"electron barrier": {"bar": "missed, with an error in a change of substrate of 0.63 eV, against a bar of 0.40 and 1.31 for predicting no change", "least_change_taken_as_resolved": "0.65 eV"}, "hole barrier": {"bar": "missed, with an error in a change of substrate of 0.80 eV, against a bar of 0.40 and 1.71 for predicting no change", "least_change_taken_as_resolved": "0.8 eV"}}, "failed": {"a barrier's change between two metals on one substrate": "an error of 0.44 eV, against a bar of 0.40 and 0.38 for predicting no change", "work of separation": "an error in a change of 1.04 J/m², against a bar of 0.45 and 0.54 for predicting no change"}}, "known_limit": "Against measurements of liquid metals on crystals with a gap, this method's works of separation did worse than predicting no change. They are those of ideal, clean faces, and can be many times the measured ones, above all on diamond, SiC and nitrides. Our DFT code often warns that a k-mesh, which is shifted off Γ, lacks the crystal's symmetry. For 107 bulk crystals with that warning, the HSE06 gaps were within 0.1 eV of VASP's. Its effect on the slabs is untested.", "warnings": ["Nothing tests how far the two crystals would react in time, or whether this interface could be grown. Other faces, endings or oxygen contents can give very different values."], "caution": "Some of these results are doubtful; see the notes after them.", "substrate": {"formula": "BaZnF4", "space_group": "Cmc2_1", "lattice_lengths_A": [4.213, 14.326, 5.765], "face": "(110)", "cells_in_the_ending": 1, "outer_planes_before_relaxing": "F, Zn at 0.5 Å, F₂ at 0.9 Å, BaF at 1.7 Å (the cut goes through a plane of ZnF₂, and leaves it partly filled, with F)", "on_the_relaxed_bare_face": "each element's outermost atom lies at a depth of 0.0 Å for F, 0.7 Å for Zn and 1.6 Å for Ba", "hse06_gap_eV": 7.17, "r2scan_rvv10_gap_without_spin_orbit_coupling_eV": 5.39, "spin_orbit_coupling_included": true, "bare_ionisation_energy_eV": 8.86, "bare_electron_affinity_eV": 1.69}, "film": {"formula": "TaO2", "space_group": "P4_2/mnm", "lattice_lengths_A": [4.948, 4.948, 2.853], "face": "(101)", "cells_in_the_ending": 1, "outer_planes_before_relaxing": "O₂, Ta₂ at 0.7 Å, O₂ at 1.4 Å, O₂ at 2.5 Å", "on_the_relaxed_bare_face": "each element's outermost atom lies at a depth of 0.0 Å for O and 0.8 Å for Ta", "note": "The lattice lengths are the unstrained crystal's, and the bare levels the strained film's.", "bare_work_function_eV": 3.29}, "fit": "3 cells of TaO₂(101) on 2 of BaZnF₄(110), with [10-1] along [001], in 86.1 Å² and 210 atoms; the film is strained by +0.9% and +0.6% in the plane and −0.5% along its normal", "values": {"electron_barrier_eV": 0.8, "hole_barrier_eV": 6.36, "work_of_separation_J_per_m2": 1.47, "shortest_distance_across_A": 1.84, "interface_dipole_eV": 0.79}, "standard_errors": {}, "definitions": {"electron_barrier_eV": "The substrate's conduction edge less the Fermi level.", "hole_barrier_eV": "The Fermi level less the substrate's valence edge.", "work_of_separation_J_per_m2": "The energy to part the interface into two relaxed slabs, with the film still strained.", "shortest_distance_across_A": "The shortest distance between an atom of the substrate and one of the film.", "interface_dipole_eV": "How far joining raises the film's levels against the substrate's, from where a common vacuum level puts them."}, "search": ["the learned potential PET-MAD, with D3's dispersion, relaxed 32 placings of 2 pairs of endings, and has a work of separation of 1.75 J/m² for this one", "BaZnF₄ ends, before relaxing and in one cell of its face, in F, Zn at 0.5 Å, F₂ at 0.9 Å, BaF at 1.7 Å (the cut goes through a plane of ZnF₂, and leaves it partly filled, with F)", "TaO₂ ends, before relaxing and in one cell of its face, in O₂, Ta₂ at 0.7 Å, O₂ at 1.4 Å, O₂ at 2.5 Å"], "other_endings": ["in the same DFT with BaZnF₄ ending in BaF, F₂ at 1.0 Å, ZnF at 1.5 Å, ZnF at 1.9 Å, which ranks 0.46 J/m² behind: electron barrier 0.52 eV, hole barrier 6.64 eV, dipole +2.32 eV and work of separation 1.08 J/m², with a bare ionisation energy of 7.61 eV for BaZnF₄ and O–Zn nearest across (its joined cell's furthest atom, of F, moved 2.80 Å; less sure, for a rearranged joined cell, the start of a reaction or of mixing and a slab that may have changed form)"], "bonding": "shortest distance across 1.84 Å (O–Zn, the film's atom first); contacts within 1.17 times their covalent radii and 0.7 Å of both atoms' shortest: O–Zn 3.5 per nm² at 1.84–2.00 Å, Ta–F 7.0 per nm² at 2.02–2.21 Å, O–Ba 3.5 per nm² at 2.61–3.19 Å", "structure": {"cell_A": [[5.765, 0.0, 0.0], [0.0, 14.933, 0.0], [0.0, 0.0, 46.08]], "symbols": "F Zn F F Ba F F Ba F F Zn F F Zn F F Ba F F Ba F F Zn F F Zn F F Ba F F Ba F F Zn F F Zn F F Ba F F Ba F F Zn F F Zn F F Ba F F Ba F F Zn F F Zn F F Ba F F Ba F F Zn F F Zn F F Ba F F Ba F F Zn F F Zn F F Ba F F Ba F F Zn F F Zn F F Ba F F Ba F F Zn F F Zn F F Ba F F Ba F F Zn F O O Ta Ta O O O O Ta Ta O O O O Ta Ta O O O O Ta Ta O O O O Ta Ta O O O O Ta Ta O O O O Ta Ta O O O O Ta Ta O O O O Ta Ta O O O O Ta Ta O O O O Ta Ta O O O O Ta Ta O O O O Ta Ta O O O O Ta Ta O O O O Ta Ta O O", "substrate_atoms": 120, "positions_from_the_learned_potential_A": [[2.77, 2.72, 6.68], [2.82, 1.02, 7.4], [4.24, 7.26, 7.51], [1.52, 7.12, 7.56], [2.99, 4.8, 8.27], [5.36, 3.62, 8.78], [2.65, 1.68, 9.3], [5.76, 0.74, 9.49], [4.38, 6.07, 10.13], [1.37, 5.63, 10.15], [5.55, 4.51, 10.57], [3.63, 3.75, 10.89], [0.82, 2.93, 11.14], [2.68, 2.1, 11.37], [4.24, 0.97, 11.64], [1.48, 0.55, 11.74], [2.86, 5.9, 12.38], [5.52, 4.96, 12.68], [2.64, 2.84, 13.31], [5.75, 1.91, 13.58], [4.36, 7.25, 14.21], [1.35, 6.86, 14.32], [5.56, 5.72, 14.65], [3.7, 4.88, 14.9], [0.81, 4.11, 15.13], [2.67, 3.27, 15.38], [4.24, 2.13, 15.71], [1.48, 1.74, 15.82], [2.87, 7.08, 16.45], [5.52, 6.15, 16.72], [2.64, 4.03, 17.35], [5.75, 3.1, 17.62], [4.36, 0.97, 18.25], [1.35, 0.58, 18.36], [5.56, 6.91, 18.69], [3.7, 6.07, 18.94], [0.81, 5.3, 19.17], [2.67, 4.45, 19.42], [4.24, 3.32, 19.75], [1.48, 2.93, 19.87], [2.87, 0.8, 20.49], [5.52, 7.34, 20.76], [2.64, 5.21, 21.39], [5.71, 4.29, 21.62], [4.3, 2.17, 22.39], [1.27, 1.8, 22.48], [5.49, 0.61, 22.61], [4.01, 7.16, 23.02], [0.92, 6.59, 23.13], [2.66, 5.66, 23.48], [4.1, 4.39, 23.92], [1.35, 4.22, 24.1], [2.68, 2.0, 24.53], [5.3, 1.29, 24.94], [2.82, 6.73, 25.2], [5.46, 5.98, 25.46], [4.15, 4.46, 27.09], [1.22, 0.52, 27.15], [5.19, 1.41, 26.79], [4.27, 14.64, 27.18], [2.77, 10.19, 6.68], [2.82, 8.49, 7.4], [4.24, 14.73, 7.51], [1.52, 14.58, 7.56], [2.99, 12.27, 8.27], [5.36, 11.09, 8.78], [2.65, 9.15, 9.3], [5.76, 8.21, 9.49], [4.38, 13.54, 10.13], [1.37, 13.09, 10.15], [5.55, 11.97, 10.57], [3.63, 11.22, 10.89], [0.82, 10.4, 11.14], [2.68, 9.57, 11.37], [4.24, 8.44, 11.64], [1.48, 8.02, 11.74], [2.86, 13.37, 12.38], [5.52, 12.43, 12.68], [2.64, 10.3, 13.31], [5.75, 9.38, 13.58], [4.36, 14.71, 14.21], [1.35, 14.33, 14.32], [5.56, 13.19, 14.65], [3.7, 12.35, 14.9], [0.81, 11.58, 15.13], [2.67, 10.73, 15.38], [4.24, 9.6, 15.71], [1.48, 9.21, 15.82], [2.87, 14.55, 16.45], [5.52, 13.62, 16.72], [2.64, 11.49, 17.35], [5.75, 10.57, 17.62], [4.36, 8.44, 18.25], [1.35, 8.05, 18.36], [5.56, 14.38, 18.69], [3.7, 13.53, 18.94], [0.81, 12.77, 19.17], [2.67, 11.92, 19.42], [4.24, 10.79, 19.75], [1.48, 10.4, 19.87], [2.87, 8.27, 20.49], [5.52, 14.81, 20.76], [2.64, 12.68, 21.39], [5.75, 11.81, 21.63], [4.42, 9.65, 22.45], [1.46, 9.28, 22.52], [5.67, 8.16, 22.52], [3.7, 14.72, 22.9], [0.71, 13.96, 23.21], [2.73, 13.1, 23.44], [4.31, 12.0, 24.04], [1.58, 11.58, 24.04], [3.0, 9.44, 24.66], [0.5, 8.53, 25.44], [2.51, 14.15, 25.11], [0.29, 13.04, 25.77], [4.15, 9.55, 27.1], [1.34, 10.56, 27.08], [0.88, 8.66, 27.35], [1.27, 5.27, 27.33], [3.01, 0.19, 39.4], [0.13, 14.91, 39.39], [4.24, 13.94, 38.65], [1.36, 1.16, 38.65], [5.54, 2.42, 38.22], [2.65, 2.72, 38.22], [1.62, 0.21, 36.9], [4.5, 14.88, 36.9], [2.9, 13.68, 36.4], [0.02, 1.41, 36.4], [4.02, 2.32, 35.59], [1.14, 2.83, 35.59], [5.68, 0.37, 34.55], [2.79, 14.73, 34.55], [1.11, 13.77, 33.81], [3.99, 1.33, 33.81], [2.39, 2.4, 33.2], [5.23, 2.73, 33.2], [4.32, 0.29, 32.11], [1.46, 14.85, 32.12], [5.51, 13.81, 31.43], [2.64, 1.33, 31.39], [0.97, 2.43, 30.71], [3.89, 2.79, 30.67], [2.89, 0.24, 29.59], [5.73, 14.85, 29.58], [4.11, 13.65, 29.04], [1.27, 1.35, 29.1], [5.4, 2.4, 28.33], [2.54, 2.64, 28.26], [3.01, 5.17, 39.4], [0.13, 4.95, 39.39], [4.24, 3.98, 38.65], [1.36, 6.14, 38.65], [5.54, 7.4, 38.22], [2.65, 7.7, 38.22], [1.62, 5.19, 36.9], [4.5, 4.93, 36.9], [2.9, 3.73, 36.4], [0.02, 6.39, 36.4], [4.02, 7.29, 35.59], [1.14, 7.8, 35.59], [5.68, 5.35, 34.55], [2.79, 4.77, 34.55], [1.11, 3.82, 33.81], [3.99, 6.31, 33.81], [2.37, 7.38, 33.21], [5.25, 7.75, 33.18], [4.3, 5.25, 32.1], [1.44, 4.88, 32.1], [5.54, 3.84, 31.51], [2.61, 6.29, 31.4], [0.9, 7.33, 30.75], [3.82, 7.7, 30.67], [2.82, 5.18, 29.58], [5.6, 4.84, 29.62], [3.96, 3.7, 28.9], [1.15, 6.24, 29.06], [5.37, 7.37, 28.21], [2.33, 7.72, 28.32], [3.01, 10.14, 39.4], [0.13, 9.93, 39.39], [4.24, 8.96, 38.65], [1.36, 11.12, 38.65], [5.54, 12.38, 38.22], [2.65, 12.67, 38.22], [1.62, 10.17, 36.9], [4.5, 9.9, 36.9], [2.9, 8.71, 36.4], [0.02, 11.37, 36.4], [4.02, 12.27, 35.59], [1.14, 12.78, 35.59], [5.68, 10.33, 34.55], [2.79, 9.75, 34.55], [1.11, 8.79, 33.81], [3.99, 11.28, 33.81], [2.36, 12.33, 33.2], [5.24, 12.72, 33.21], [4.33, 10.22, 32.12], [1.42, 9.82, 32.1], [5.47, 8.82, 31.31], [2.61, 11.24, 31.41], [0.94, 12.34, 30.77], [3.85, 12.68, 30.76], [2.84, 10.2, 29.55], [5.75, 9.82, 29.44], [4.03, 8.72, 28.96], [1.26, 11.43, 29.03], [5.42, 12.41, 28.33], [2.51, 12.7, 28.36]], "relaxed_positions_A": [[2.77, 2.72, 6.68], [2.82, 1.02, 7.4], [4.24, 7.26, 7.51], [1.52, 7.12, 7.56], [2.99, 4.8, 8.27], [5.36, 3.62, 8.78], [2.65, 1.68, 9.3], [5.76, 0.74, 9.49], [4.38, 6.07, 10.13], [1.37, 5.63, 10.15], [5.55, 4.51, 10.57], [3.63, 3.75, 10.89], [0.82, 2.93, 11.14], [2.68, 2.1, 11.37], [4.24, 0.97, 11.64], [1.48, 0.55, 11.74], [2.86, 5.9, 12.38], [5.52, 4.96, 12.68], [2.64, 2.84, 13.31], [5.75, 1.91, 13.58], [4.36, 7.25, 14.21], [1.35, 6.86, 14.32], [5.56, 5.72, 14.65], [3.7, 4.88, 14.9], [0.81, 4.11, 15.13], [2.67, 3.27, 15.38], [4.24, 2.13, 15.71], [1.48, 1.74, 15.82], [2.87, 7.08, 16.45], [5.52, 6.15, 16.72], [2.64, 4.03, 17.35], [5.75, 3.1, 17.62], [4.36, 0.97, 18.25], [1.35, 0.58, 18.36], [5.56, 6.91, 18.69], [3.7, 6.07, 18.94], [0.81, 5.3, 19.17], [2.67, 4.45, 19.42], [4.24, 3.32, 19.75], [1.48, 2.93, 19.87], [2.87, 0.8, 20.49], [5.52, 7.34, 20.76], [2.64, 5.21, 21.39], [5.7, 4.24, 21.71], [4.29, 2.14, 22.34], [1.31, 1.78, 22.53], [5.51, 0.63, 22.72], [3.9, 7.19, 22.95], [0.81, 6.49, 23.06], [2.59, 5.66, 23.47], [4.03, 4.37, 23.82], [1.28, 4.2, 24.06], [2.59, 2.1, 24.78], [5.2, 1.28, 24.87], [2.72, 6.71, 25.14], [5.34, 5.89, 25.48], [4.13, 4.05, 26.8], [1.16, 0.33, 26.93], [5.05, 1.14, 26.77], [4.25, 14.35, 26.96], [2.77, 10.19, 6.68], [2.82, 8.49, 7.4], [4.24, 14.73, 7.51], [1.52, 14.58, 7.56], [2.99, 12.27, 8.27], [5.36, 11.09, 8.78], [2.65, 9.15, 9.3], [5.76, 8.21, 9.49], [4.38, 13.54, 10.13], [1.37, 13.09, 10.15], [5.55, 11.97, 10.57], [3.63, 11.22, 10.89], [0.82, 10.4, 11.14], [2.68, 9.57, 11.37], [4.24, 8.44, 11.64], [1.48, 8.02, 11.74], [2.86, 13.37, 12.38], [5.52, 12.43, 12.68], [2.64, 10.3, 13.31], [5.75, 9.38, 13.58], [4.36, 14.71, 14.21], [1.35, 14.33, 14.32], [5.56, 13.19, 14.65], [3.7, 12.35, 14.9], [0.81, 11.58, 15.13], [2.67, 10.73, 15.38], [4.24, 9.6, 15.71], [1.48, 9.21, 15.82], [2.87, 14.55, 16.45], [5.52, 13.62, 16.72], [2.64, 11.49, 17.35], [5.75, 10.57, 17.62], [4.36, 8.44, 18.25], [1.35, 8.05, 18.36], [5.56, 14.38, 18.69], [3.7, 13.53, 18.94], [0.81, 12.77, 19.17], [2.67, 11.92, 19.42], [4.24, 10.79, 19.75], [1.48, 10.4, 19.87], [2.87, 8.27, 20.49], [5.52, 14.81, 20.76], [2.64, 12.68, 21.39], [5.75, 11.83, 21.71], [4.42, 9.65, 22.39], [1.43, 9.24, 22.44], [5.64, 8.13, 22.62], [3.77, 14.63, 22.74], [0.72, 13.93, 23.18], [2.8, 13.11, 23.44], [4.35, 11.99, 24.04], [1.65, 11.55, 23.9], [2.96, 9.38, 24.63], [0.34, 8.46, 25.12], [2.55, 14.28, 24.98], [0.5, 12.91, 25.79], [4.19, 9.37, 26.89], [1.37, 10.37, 26.83], [0.74, 8.54, 27.17], [1.32, 5.02, 27.08], [3.07, -0.04, 39.19], [0.19, 14.68, 39.18], [4.3, 13.71, 38.44], [1.42, 0.93, 38.44], [5.59, 2.19, 38.01], [2.71, 2.49, 38.01], [1.68, -0.02, 36.69], [4.56, 14.65, 36.7], [2.96, 13.45, 36.19], [0.08, 1.18, 36.19], [4.08, 2.09, 35.38], [1.2, 2.6, 35.38], [5.74, 0.14, 34.34], [2.85, 14.5, 34.34], [1.17, 13.54, 33.6], [4.05, 1.1, 33.6], [2.43, 2.15, 32.99], [5.29, 2.55, 32.95], [4.36, 0.05, 31.92], [1.46, 14.6, 31.92], [5.53, 13.58, 31.18], [2.68, 1.08, 31.2], [1.05, 2.24, 30.52], [3.92, 2.55, 30.51], [2.91, -0.06, 29.43], [5.76, 14.62, 29.34], [4.12, 13.39, 28.86], [1.35, 1.16, 28.91], [5.53, 2.23, 28.17], [2.7, 2.25, 27.96], [3.07, 4.94, 39.19], [0.19, 4.72, 39.18], [4.3, 3.75, 38.44], [1.42, 5.91, 38.44], [5.59, 7.17, 38.01], [2.71, 7.47, 38.01], [1.68, 4.96, 36.69], [4.56, 4.7, 36.7], [2.96, 3.5, 36.19], [0.08, 6.16, 36.19], [4.08, 7.06, 35.38], [1.2, 7.58, 35.38], [5.74, 5.12, 34.34], [2.85, 4.54, 34.34], [1.17, 3.59, 33.6], [4.05, 6.08, 33.6], [2.46, 7.12, 32.97], [5.36, 7.55, 32.95], [4.32, 5.07, 31.9], [1.5, 4.64, 31.95], [5.55, 3.65, 31.19], [2.58, 6.04, 31.1], [0.95, 7.13, 30.53], [3.87, 7.45, 30.49], [2.83, 4.92, 29.32], [5.58, 4.72, 29.32], [4.06, 3.47, 28.76], [1.22, 6.04, 28.82], [5.33, 7.15, 27.92], [2.27, 7.57, 28.01], [3.07, 9.91, 39.19], [0.19, 9.7, 39.18], [4.3, 8.73, 38.44], [1.42, 10.89, 38.44], [5.59, 12.15, 38.01], [2.71, 12.44, 38.01], [1.68, 9.94, 36.69], [4.56, 9.67, 36.7], [2.96, 8.48, 36.19], [0.08, 11.14, 36.19], [4.08, 12.04, 35.38], [1.2, 12.55, 35.38], [5.74, 10.1, 34.34], [2.85, 9.52, 34.34], [1.17, 8.56, 33.6], [4.05, 11.05, 33.6], [2.41, 12.08, 32.98], [5.31, 12.51, 32.99], [4.37, 9.97, 31.92], [1.43, 9.54, 31.9], [5.46, 8.6, 31.0], [2.66, 10.98, 31.2], [1.0, 12.1, 30.6], [3.9, 12.44, 30.58], [2.86, 9.96, 29.33], [5.79, 9.56, 29.15], [4.01, 8.47, 28.74], [1.29, 11.21, 28.87], [5.43, 12.14, 28.15], [2.5, 12.46, 28.07]], "largest_force_eV_per_A": 0.095}, "notes_on_the_results": {"warnings": ["BaZnF₄'s bare levels, and so the dipole, are those of its partly filled plane, and may be far from a real surface's. So may the line-up, where the crystals hardly bond.", "The joined cell has rearranged, moving an atom of F in BaZnF₄ by 2.7 Å, and another search could end elsewhere.", "The crystals have begun to react or mix, and the values include that. These atoms have lost at least half of their shortest bonds to their own crystal, and are bonded to the other: 2 F of BaZnF₄ (from Zn to Ta)."]}, "run_times": ["structure search with the learned potential PET-MAD and D3 (210 atoms): 609 s on 16 vCPUs (Intel Xeon).", "r²SCAN+rVV10 potentials and edges of a bulk crystal in our DFT code (12 atoms): 6 s on 16 vCPUs (AMD EPYC).", "HSE06 band edges of a bulk crystal in our DFT code (12 atoms): 31 s on 16 vCPUs (Intel Xeon).", "r²SCAN+rVV10 relaxation of a slab in our DFT code, 7 runs (90 to 210 atoms): 138 to 3,065 s each on 16 vCPUs (AMD EPYC, Intel Xeon).", "r²SCAN+rVV10 single point of a slab in our DFT code, 5 runs (90 to 210 atoms): 68 to 699 s each on 16 vCPUs (AMD EPYC, Intel Xeon)."]}